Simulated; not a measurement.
{"material": "Pm-3m YAg(111) on R-3c Ga₂O₃(0001)", "family": "metals on semiconductors and insulators", "design": {"substrate": "Ga2O3 R-3c", "film": "YAg", "fit": 1}, "method": "One abrupt interface between two stoichiometric slabs in vacuum, at 0 K, with the film strained to the substrate. Indices are on the axes of each space group's standard setting. Each crystal was relaxed beforehand in r²SCAN+rVV10 in VASP. The learned potential PET-MAD ranked its faces and endings, and with D3 chose the arrangement, and but for magnetic metals and some other magnets set the film's thinning and inner displacements and each slab's far face, which DFT holds as they are. r²SCAN+rVV10 in our DFT code (PAW, 480 eV, dipole correction) relaxed up to 6 Å on each side of the interface, and the same atoms of each slab alone, for up to three pairs of endings. The values are those of the pair with the highest work of separation less the cost of its two cuts, which is the potential's less what the bare slabs gain in DFT. Band edges are those of the unstrained bulk crystals in HSE06, plus any spin–orbit shift from r²SCAN in VASP, lined up by the atoms' potentials in each slab's middle, and followed to the interface along any field there.", "check_against_measurements": {"summary": "The barriers were compared with published measurements on 249 pairs, whatever face was measured and with a pair's two barriers related by its measured gap, and were 0.45 eV off for electrons and 0.53 for holes (root mean square), with the largest misses on wide gaps. Their differences between two substrates under one metal beat predicting none, though for electrons only narrowly without the gaps of over 5 eV, but those between two metals on one substrate didn't: they were 0.44 eV off against 0.38, though 70% of those measured at 0.2 eV or more had the right sign. The works were compared with those of 62 pairs, mostly from liquid drops on ceramics or glass and then raised by 28% (the median by which the solid metals' calculated surface energies exceed their liquids' measured surface tensions), and were 0.76 J/m² too high on average, most of all on nitrides, SiC and diamond, and their differences were worse than predicting none (1.04 against 0.54 J/m²). The dipole is unchecked. Where two metals' barriers were calculated to differ by 0.65 eV or more, the measured difference was typically a third of that, so a ranking of metals is the calculation's, and may not hold in real contacts. The 25 electron barriers that were calculated at 0.6 eV or less, with 1.5 eV or more for holes, were 0.5 eV too low on average. About a fifth of the library was added after this comparison: most of its magnets, ordered alloys and semimetals, every crystal of over 24 atoms, and those with Pr, Nd or a noble gas. Eleven electron barriers with those metals, seven of them Cr's, were then 0.77 eV off, or 0.43 without Cr on BN, which was 2.2 eV too low. Three more were stopped unfinished.", "properties": {"electron barrier": {"bar": "missed, with an error in a change of substrate of 0.63 eV, against a bar of 0.40 and 1.31 for predicting no change", "least_change_taken_as_resolved": "0.65 eV"}, "hole barrier": {"bar": "missed, with an error in a change of substrate of 0.80 eV, against a bar of 0.40 and 1.71 for predicting no change", "least_change_taken_as_resolved": "0.8 eV"}}, "failed": {"a barrier's change between two metals on one substrate": "an error of 0.44 eV, against a bar of 0.40 and 0.38 for predicting no change", "work of separation": "an error in a change of 1.04 J/m², against a bar of 0.45 and 0.54 for predicting no change"}}, "known_limit": "Against measurements of liquid metals on crystals with a gap, this method's works of separation did worse than predicting no change. They are those of ideal, clean faces, and can be many times the measured ones, above all on diamond, SiC and nitrides. Our DFT code often warns that a k-mesh, which is shifted off Γ, lacks the crystal's symmetry. For 107 bulk crystals with that warning, the HSE06 gaps were within 0.1 eV of VASP's. Its effect on the slabs is untested.", "warnings": ["Nothing tests how far the two crystals would react in time, or whether this interface could be grown. Other faces, endings or oxygen contents can give very different values."], "substrate": {"formula": "Ga2O3", "space_group": "R-3c", "lattice_lengths_A": [4.985, 4.985, 13.421], "face": "(0001)", "cells_in_the_ending": 1, "outer_planes_before_relaxing": "Ga, O₃ at 0.8 Å, Ga at 1.6 Å, Ga at 2.2 Å", "on_the_relaxed_bare_face": "each element's outermost atom lies at a depth of 0.0 Å for Ga and 0.1 Å for O", "hse06_gap_eV": 4.63, "r2scan_rvv10_gap_without_spin_orbit_coupling_eV": 3.53, "spin_orbit_coupling_included": true, "bare_ionisation_energy_eV": 7.95, "bare_electron_affinity_eV": 3.31}, "film": {"formula": "YAg", "space_group": "Pm-3m", "lattice_lengths_A": [3.61, 3.61, 3.61], "face": "(111)", "cells_in_the_ending": 1, "outer_planes_before_relaxing": "Y, Ag at 1.0 Å, Y at 2.1 Å", "on_the_relaxed_bare_face": "each element's outermost atom lies at a depth of 0.0 Å for Y and 1.1 Å for Ag", "note": "The lattice lengths are the unstrained crystal's, and the bare levels the strained film's.", "bare_work_function_eV": 2.58}, "fit": "1 cell of YAg(111) on 1 of Ga₂O₃(0001), with [01-1] along [1-210], in 21.5 Å² and 52 atoms; the film is strained by −2.4% and −2.4% in the plane and +2.2% along its normal", "values": {"electron_barrier_eV": 0.45, "hole_barrier_eV": 4.18, "work_of_separation_J_per_m2": 3.75, "shortest_distance_across_A": 2.3, "interface_dipole_eV": -1.19}, "standard_errors": {}, "definitions": {"electron_barrier_eV": "The substrate's conduction edge less the Fermi level.", "hole_barrier_eV": "The Fermi level less the substrate's valence edge.", "work_of_separation_J_per_m2": "The energy to part the interface into two relaxed slabs, with the film still strained.", "shortest_distance_across_A": "The shortest distance between an atom of the substrate and one of the film.", "interface_dipole_eV": "How far joining raises the film's levels against the substrate's, from where a common vacuum level puts them."}, "search": ["the learned potential PET-MAD, with D3's dispersion, relaxed 32 placings of 2 pairs of endings, and has a work of separation of 3.75 J/m² for this one", "Ga₂O₃ ends, before relaxing and in one cell of its face, in Ga, O₃ at 0.8 Å, Ga at 1.6 Å, Ga at 2.2 Å", "YAg ends, before relaxing and in one cell of its face, in Y, Ag at 1.0 Å, Y at 2.1 Å"], "other_endings": ["in the same DFT with YAg ending in Ag, Y at 1.0 Å, Ag at 2.1 Å, which ranks 0.95 J/m² behind: electron barrier 0.37 eV, hole barrier 4.26 eV, dipole −0.19 eV and work of separation 2.81 J/m², with a bare work function of 3.50 eV for YAg and Y–O nearest across (its joined cell's furthest atom, of Y, moved 0.90 Å)"], "bonding": "shortest distance across 2.30 Å (Y–O, the film's atom first); contacts within 1.17 times their covalent radii and 0.7 Å of both atoms' shortest: Y–O 13.9 per nm² at 2.30 Å, Y–Ga 4.6 per nm² at 3.18 Å", "structure": {"cell_A": [[4.985, 0.0, 0.0], [-2.493, 4.318, 0.0], [0.0, 0.0, 43.2]], "symbols": "Ga O O O Ga Ga O O O Ga Ga O O O Ga Ga O O O Ga Ga O O O Ga Ga O O O Ga Ga O O O Ga Ga O O O Ga Ag Y Ag Y Ag Y Ag Y Ag Y Ag Y", "substrate_atoms": 40, "positions_from_the_learned_potential_A": [[-0.0, 2.88, 7.03], [1.77, 2.94, 7.17], [1.55, 0.06, 7.17], [4.15, 1.32, 7.17], [2.49, 1.44, 8.06], [4.98, 0.0, 8.41], [3.26, 2.78, 9.41], [0.95, 1.43, 9.41], [3.27, 0.11, 9.41], [-0.0, 2.88, 10.27], [2.49, 1.44, 10.83], [-0.76, 1.57, 11.66], [1.51, 2.88, 11.66], [-0.76, 4.19, 11.66], [2.49, 4.32, 12.48], [-0.0, 2.88, 13.07], [0.76, 1.31, 13.9], [0.98, 4.32, 13.9], [3.25, 3.01, 13.9], [2.49, 1.44, 14.72], [2.49, 4.32, 15.31], [1.74, 0.13, 16.13], [4.01, 1.44, 16.13], [1.74, 2.75, 16.13], [-0.0, 2.88, 16.96], [2.49, 1.44, 17.55], [0.75, 4.19, 18.4], [-1.51, 2.87, 18.4], [0.76, 1.57, 18.4], [-2.49, 4.32, 19.17], [0.0, 2.88, 19.78], [1.73, 3.0, 20.64], [-0.97, 4.31, 20.64], [-0.76, 1.32, 20.64], [2.49, 1.44, 21.42], [4.99, 0.0, 21.98], [3.24, 2.79, 22.89], [0.95, 1.41, 22.89], [3.28, 0.12, 22.88], [0.0, 2.88, 23.71], [-0.0, 2.88, 36.17], [2.49, 4.31, 35.44], [2.49, 1.43, 34.33], [0.0, 2.87, 33.28], [2.49, 4.31, 32.29], [2.5, 1.43, 31.18], [0.0, 2.87, 30.12], [2.5, 4.31, 29.09], [2.49, 1.44, 27.87], [-0.0, 2.88, 26.9], [2.49, 4.32, 26.16], [2.49, 1.44, 24.54]], "relaxed_positions_A": [[-0.0, 2.88, 7.03], [1.77, 2.94, 7.17], [1.55, 0.06, 7.17], [4.15, 1.32, 7.17], [2.49, 1.44, 8.06], [4.98, 0.0, 8.41], [3.26, 2.78, 9.41], [0.95, 1.43, 9.41], [3.27, 0.11, 9.41], [-0.0, 2.88, 10.27], [2.49, 1.44, 10.83], [-0.76, 1.57, 11.66], [1.51, 2.88, 11.66], [-0.76, 4.19, 11.66], [2.49, 4.32, 12.48], [0.0, 2.88, 13.07], [0.76, 1.31, 13.9], [0.98, 4.32, 13.9], [3.25, 3.01, 13.9], [2.49, 1.44, 14.72], [2.49, 4.32, 15.31], [1.74, 0.13, 16.13], [4.01, 1.44, 16.13], [1.74, 2.75, 16.13], [0.0, 2.88, 16.96], [2.49, 1.44, 17.55], [0.76, 4.19, 18.36], [-1.51, 2.88, 18.36], [0.76, 1.57, 18.36], [-2.49, 4.32, 19.17], [0.0, 2.88, 19.78], [1.74, 3.0, 20.59], [-0.97, 4.32, 20.59], [-0.76, 1.31, 20.59], [2.49, 1.44, 21.44], [4.99, -0.0, 21.97], [3.24, 2.77, 22.82], [0.96, 1.42, 22.82], [3.28, 0.12, 22.83], [0.0, 2.88, 23.67], [-0.05, 2.91, 36.08], [2.45, 4.34, 35.35], [2.45, 1.46, 34.24], [-0.04, 2.9, 33.19], [2.45, 4.34, 32.21], [2.45, 1.46, 31.09], [-0.04, 2.9, 30.03], [2.46, 4.34, 29.01], [2.49, 1.44, 27.83], [-0.0, 2.88, 26.85], [2.49, 4.32, 26.03], [2.5, 1.44, 24.54]], "largest_force_eV_per_A": 0.037}, "run_times": ["structure search with the learned potential PET-MAD and D3 (52 atoms): 163 s on 16 vCPUs (AMD EPYC).", "r²SCAN+rVV10 potentials and edges of a bulk crystal in our DFT code (10 atoms): 5 s on 16 vCPUs (AMD EPYC).", "HSE06 band edges of a bulk crystal in our DFT code (10 atoms): 7 s on 16 vCPUs (AMD EPYC).", "r²SCAN+rVV10 relaxation of a slab in our DFT code, 5 runs (12 to 52 atoms): 30 to 165 s each on 16 vCPUs (AMD EPYC).", "r²SCAN+rVV10 single point of a slab in our DFT code, 5 runs (12 to 52 atoms): 13 to 105 s each on 16 vCPUs (AMD EPYC)."]}